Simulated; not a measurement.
{"formula": "Li3Pt2Si", "space_group": "I4_1/amd", "property": "plasma frequency and Fermi velocity", "method": {"name": "r²SCAN", "program": "The DFT code and BoltzTraP2 26.3.1", "known_error": "In our tests on 28 metals, its plasma frequencies missed the measured ones by 13% in the median and were mostly too high, most of all in the magnets Fe and FeSn, at 1.7 and 2.6 times the measured."}, "notes": ["BoltzTraP2 interpolated the bands from 335 irreducible k-points. The sums over the Fermi surface are at 300 K, without spin–orbit coupling. The plasma frequency is Drude's, unscreened. All electrons are taken to have one mean free path λ, which isn't calculated. Correlations that make electrons heavier are left out."], "caution": "The crystal's structure or ground state is in some doubt; see the notes after the results.", "structure": {"origin_choice": 2, "cell": {"a": 4.039, "c": 19.125}, "sites": [["Li", "4a", 0, 0.75, 0.125], ["Li", "8e", 0, 0.25, 0.0417], ["Pt", "8e", 0, 0.25, 0.1991], ["Si", "4b", 0, 0.25, 0.375]], "relaxed_in": "r²SCAN", "starting_structure": "a guess, made by putting other elements into another crystal's structure, and relaxing or resizing it with learned potentials"}, "values": {"plasma_frequency_eV": 4.75, "rms_fermi_velocity_1e5_m_per_s": 6.62, "resistivity_times_mean_free_path_1e-16_ohm_m2": 15.3, "lowest_plasma_frequency_eV": 3.59, "highest_plasma_frequency_eV": 5.23, "resistivity_times_mean_free_path_along_best_axis_1e-16_ohm_m2": 12.9, "resistivity_times_mean_free_path_along_worst_axis_1e-16_ohm_m2": 24.0}, "ground_state": {"method": "r²SCAN", "program": "dft", "energy_above_hull_meV_per_atom": 1, "magnetic_order": "none"}, "notes_on_the_results": {"notes": ["The plasma frequency is 5.23 eV in the ab plane and 3.59 along c, with a root mean square of 4.75. On their own k-mesh, these sums have 0.26 states per eV and atom at the Fermi level.", "The resistivity times λ is 12.9 × 10⁻¹⁶ Ω m² in the ab plane and 24.0 along c, with a harmonic mean of 15.3.", "The remaining notes are on the crystal's structure and ground state.", "Learned potentials relaxed some other structures of this formula and put them higher, and DFT didn't calculate them, so one may still be lower."]}, "run_times": {"this_property": ["r²SCAN single point with band energies (12 atoms, 288 k-points, bands at 60 k-points): 26 s on 4 vCPUs (Intel Xeon).", "r²SCAN single point with band energies, 4 runs (12 atoms, 288 k-points): from 8 s (bands at 157 k-points) to 26 s (bands at 320 k-points) on 16 vCPUs (Intel Xeon), summing to 65 s.", "BoltzTraP2, band interpolation and Boltzmann transport, 3 runs (12 atoms, 8 bands): from 9 s (60 irreducible k-points) to 17 s (335 irreducible k-points) on 4 vCPUs (AMD EPYC), summing to 37 s.", "Together these used 22 vCPU-minutes."]}}